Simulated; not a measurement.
{"formula": "SrSnSe2", "space_group": "P2_1/c", "property": "band gap", "method": {"name": "HSE06, without phonons or spin–orbit coupling, but for the values that name the coupling", "program": "dft", "known_error": "In our tests on 150 semiconductors to which it gave 1 to 4 eV, HSE06 missed the measured gap by 0.3 eV on average, and was up to about 1 eV too narrow in ionic ones."}, "notes": ["HSE06's band edges were sought on its k-mesh, at points where the ground state's bands lie at or near their edges, and where its own levels pointed to a narrower gap. So a place that symmetry doesn't fix is usually taken from those bands, and is only rough.", "The change that spin–orbit coupling makes to the gap is from HSE06 made self-consistent with it.", "Coordinates of k are in the reciprocal axes of the conventional cell."], "values": {"band_gap_eV": 1.47, "gap_type": "indirect", "valence_top_at": "near k = (0.48, 0, −0.37)", "conduction_bottom_at": "near k = (0.4, 0, 0.4)", "least_direct_gap_eV": 1.53, "least_direct_gap_at": "near k = (0.5, 0, −0.39)", "band_gap_with_spin_orbit_eV": 1.43, "least_direct_gap_with_spin_orbit_eV": 1.48}, "structure": {"cell": {"a": 6.181, "b": 12.275, "c": 6.206, "beta": 94.65}, "sites": [["Sr", "4e", 0.0344, 0.1242, 0.2638], ["Sn", "4e", 0.4795, 0.63, 0.7103], ["Se", "4e", 0.0774, 0.1235, 0.7674], ["Se", "4e", 0.462, 0.6478, 0.1529]], "relaxed_in": "r²SCAN+rVV10", "starting_structure": "a guess, made by putting other elements into a known structure and scaling its cell"}, "ground_state": {"method": "r²SCAN+rVV10", "program": "dft", "energy_above_hull_meV_per_atom": 9, "band_gap_eV": 1.27, "band_gap_with_spin_orbit_eV": 1.23, "magnetic_order": "none"}, "notes_on_the_results": {"notes": ["At their nearest, the two edges' k-points lie 0.13 Å⁻¹ apart."]}, "run_times": {"this_property": ["HSE06 single point with band energies (16 atoms, 40 k-points, bands at 6 k-points): 20 s on 32 vCPUs (AMD EPYC).", "HSE06 single point with band energies (16 atoms, 8 k-points, bands at 3 k-points): 14 s on 16 vCPUs (AMD EPYC).", "HSE06+SOC single point with band energies (16 atoms, 8 k-points, bands at 3 k-points): 2.4 min on 32 vCPUs (Intel Xeon).", "Together these used 92 vCPU-minutes."]}}